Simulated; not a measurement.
{"material": "Fd-3m YRh₂(111) on P6₃/mmc MoSe₂(0001)", "family": "metals on semiconductors and insulators", "design": {"substrate": "MoSe2", "film": "YRh2", "fit": 1}, "method": "One abrupt interface between two stoichiometric slabs in vacuum, at 0 K, with the film strained to the substrate. Indices are on the axes of each space group's standard setting. Each crystal was relaxed beforehand in r²SCAN+rVV10 in VASP. The learned potential PET-MAD ranked its faces and endings, and with D3 chose the arrangement, and but for magnetic metals and some other magnets set the film's thinning and inner displacements and each slab's far face, which DFT holds as they are. r²SCAN+rVV10 in our DFT code (PAW, 480 eV, dipole correction) relaxed up to 6 Å on each side of the interface, and the same atoms of each slab alone, for up to three pairs of endings. The values are those of the pair with the highest work of separation less the cost of its two cuts, which is the potential's less what the bare slabs gain in DFT. Band edges are those of the unstrained bulk crystals in HSE06, plus any spin–orbit shift from r²SCAN in VASP, lined up by the atoms' potentials in each slab's middle, and followed to the interface along any field there.", "check_against_measurements": {"summary": "The barriers were compared with published measurements on 249 pairs, whatever face was measured and with a pair's two barriers related by its measured gap, and were 0.45 eV off for electrons and 0.53 for holes (root mean square), with the largest misses on wide gaps. Their differences between two substrates under one metal beat predicting none, though for electrons only narrowly without the gaps of over 5 eV, but those between two metals on one substrate didn't: they were 0.44 eV off against 0.38, though 70% of those measured at 0.2 eV or more had the right sign. The works were compared with those of 62 pairs, mostly from liquid drops on ceramics or glass and then raised by 28% (the median by which the solid metals' calculated surface energies exceed their liquids' measured surface tensions), and were 0.76 J/m² too high on average, most of all on nitrides, SiC and diamond, and their differences were worse than predicting none (1.04 against 0.54 J/m²). The dipole is unchecked. Where two metals' barriers were calculated to differ by 0.65 eV or more, the measured difference was typically a third of that, so a ranking of metals is the calculation's, and may not hold in real contacts. The 25 electron barriers that were calculated at 0.6 eV or less, with 1.5 eV or more for holes, were 0.5 eV too low on average. About a fifth of the library was added after this comparison: most of its magnets, ordered alloys and semimetals, every crystal of over 24 atoms, and those with Pr, Nd or a noble gas. Eleven electron barriers with those metals, seven of them Cr's, were then 0.77 eV off, or 0.43 without Cr on BN, which was 2.2 eV too low. Three more were stopped unfinished.", "properties": {"electron barrier": {"bar": "missed, with an error in a change of substrate of 0.63 eV, against a bar of 0.40 and 1.31 for predicting no change", "least_change_taken_as_resolved": "0.65 eV"}, "hole barrier": {"bar": "missed, with an error in a change of substrate of 0.80 eV, against a bar of 0.40 and 1.71 for predicting no change", "least_change_taken_as_resolved": "0.8 eV"}}, "failed": {"a barrier's change between two metals on one substrate": "an error of 0.44 eV, against a bar of 0.40 and 0.38 for predicting no change", "work of separation": "an error in a change of 1.04 J/m², against a bar of 0.45 and 0.54 for predicting no change"}}, "known_limit": "Against measurements of liquid metals on crystals with a gap, this method's works of separation did worse than predicting no change. They are those of ideal, clean faces, and can be many times the measured ones, above all on diamond, SiC and nitrides.", "warnings": ["Nothing tests how far the two crystals would react in time, or whether this interface could be grown. Other faces, endings or oxygen contents can give very different values."], "substrate": {"formula": "MoSe2", "space_group": "P6_3/mmc", "lattice_lengths_A": [3.31, 3.31, 13.126], "face": "(0001)", "cells_in_the_ending": 1, "outer_planes_before_relaxing": "Se, Mo at 1.7 Å", "on_the_relaxed_bare_face": "each element's outermost atom lies at a depth of 0.0 Å for Se and 1.7 Å for Mo", "hse06_gap_eV": 1.4, "r2scan_rvv10_gap_without_spin_orbit_coupling_eV": 1.0, "spin_orbit_coupling_included": true, "bare_ionisation_energy_eV": 5.4, "bare_electron_affinity_eV": 4.0}, "film": {"formula": "YRh2", "space_group": "Fd-3m", "lattice_lengths_A": [7.482, 7.482, 7.482], "face": "(111)", "cells_in_the_ending": 1, "outer_planes_before_relaxing": "Rh, Y at 0.5 Å, Rh₃ at 2.2 Å", "on_the_relaxed_bare_face": "each element's outermost atom lies at a depth of 0.0 Å for Rh and 0.4 Å for Y", "note": "The lattice lengths are the unstrained crystal's, and the bare levels the strained film's.", "bare_work_function_eV": 3.41}, "fit": "3 cells of YRh₂(111) on 7 of MoSe₂(0001), with [11-2] along [5-4-10], in 66.4 Å² and 138 atoms; the film is strained by −4.4% and −4.4% in the plane and +4.0% along its normal", "values": {"electron_barrier_eV": 0.4, "hole_barrier_eV": 1.0, "work_of_separation_J_per_m2": 1.5, "shortest_distance_across_A": 2.4, "interface_dipole_eV": -0.98}, "standard_errors": {}, "definitions": {"electron_barrier_eV": "The substrate's conduction edge less the Fermi level.", "hole_barrier_eV": "The Fermi level less the substrate's valence edge.", "work_of_separation_J_per_m2": "The energy to part the interface into two relaxed slabs, with the film still strained.", "shortest_distance_across_A": "The shortest distance between an atom of the substrate and one of the film.", "interface_dipole_eV": "How far joining raises the film's levels against the substrate's, from where a common vacuum level puts them."}, "search": ["the learned potential PET-MAD, with D3's dispersion, relaxed 48 placings of 3 pairs of endings, and has a work of separation of 1.68 J/m² for this one", "MoSe₂ ends, before relaxing and in one cell of its face, in Se, Mo at 1.7 Å", "YRh₂ ends, before relaxing and in one cell of its face, in Rh, Y at 0.5 Å, Rh₃ at 2.2 Å"], "other_endings": ["in the same DFT with YRh₂ ending in Y, Rh₃ at 1.6 Å, which ranks 0.54 J/m² behind: electron barrier 0.43 eV, hole barrier 0.98 eV, dipole −2.04 eV and work of separation 0.95 J/m², with a bare work function of 2.38 eV for YRh₂ and Y–Se nearest across (its joined cell's furthest atom, of Rh, moved 0.27 Å)", "in the same DFT with YRh₂ ending in Y, Rh at 0.5 Å, Y at 1.1 Å, Rh₃ at 2.7 Å, which ranks 0.64 J/m² behind: electron barrier 0.57 eV, hole barrier 0.83 eV, dipole −1.13 eV and work of separation 1.11 J/m², with a bare work function of 3.44 eV for YRh₂ and Rh–Se nearest across (its joined cell's furthest atom, of Y, moved 0.36 Å)"], "bonding": "shortest distance across 2.40 Å (Rh–Se, the film's atom first); contacts within 1.17 times their covalent radii and 0.7 Å of both atoms' shortest: Rh–Se 6.0 per nm² at 2.40–3.06 Å, Y–Se 6.0 per nm² at 2.84–3.13 Å", "structure": {"cell_A": [[-1.655, 8.6, 0.0], [-6.62, -5.733, 0.0], [0.0, 0.0, 51.2]], "symbols": "Se Mo Se Se Mo Se Se Mo Se Se Mo Se Se Mo Se Se Mo Se Se Mo Se Se Mo Se Se Mo Se Se Mo Se Se Mo Se Se Mo Se Se Mo Se Se Mo Se Se Mo Se Se Mo Se Se Mo Se Se Mo Se Se Mo Se Se Mo Se Se Mo Se Se Mo Se Se Mo Se Se Mo Se Se Mo Se Se Mo Se Se Mo Se Se Mo Se Y Rh Rh Rh Y Rh Y Rh Rh Rh Y Rh Y Rh Rh Rh Y Rh Y Rh Rh Rh Y Rh Y Rh Rh Rh Y Rh Y Rh Rh Rh Y Rh Y Rh Rh Rh Y Rh Y Rh Rh Rh Y Rh Y Rh Rh Rh Y Rh", "substrate_atoms": 84, "positions_from_the_learned_potential_A": [[-3.31, -1.91, 6.72], [-4.96, -0.96, 8.37], [-3.31, -1.91, 10.02], [-4.96, -0.96, 13.31], [-3.31, -1.91, 14.96], [-4.96, -0.96, 16.62], [-3.31, -1.91, 19.87], [-4.96, -0.96, 21.53], [-3.31, -1.91, 23.19], [-4.98, -0.97, 26.39], [-3.31, -1.9, 28.05], [-5.0, -0.94, 29.71], [-4.96, 0.96, 6.72], [-6.62, 1.91, 8.37], [-4.96, 0.95, 10.02], [-6.62, 1.91, 13.31], [-4.96, 0.96, 14.96], [-6.62, 1.91, 16.62], [-4.96, 0.96, 19.87], [-6.62, 1.91, 21.53], [-4.96, 0.96, 23.19], [-6.65, 1.91, 26.39], [-5.0, 0.94, 28.01], [-6.6, 1.89, 29.75], [-1.65, 0.96, 6.72], [-3.31, 1.91, 8.37], [-1.65, 0.95, 10.02], [-3.31, 1.91, 13.31], [-1.66, 0.96, 14.96], [-3.31, 1.91, 16.62], [-1.66, 0.96, 19.87], [-3.31, 1.91, 21.53], [-1.66, 0.96, 23.19], [-3.32, 1.91, 26.37], [-1.64, 0.94, 28.01], [-3.32, 1.91, 29.57], [-3.31, 3.82, 6.72], [-4.96, 4.78, 8.37], [-3.31, 3.82, 10.02], [-4.96, 4.78, 13.31], [-3.31, 3.82, 14.96], [-4.96, 4.78, 16.62], [-3.31, 3.82, 19.87], [-4.96, 4.78, 21.53], [-3.31, 3.82, 23.19], [-4.99, 4.8, 26.39], [-3.32, 3.86, 28.01], [-4.95, 4.79, 29.71], [-6.62, 3.82, 6.72], [-6.62, -3.82, 8.37], [-6.62, 3.82, 10.02], [-6.62, -3.82, 13.31], [-6.62, 3.82, 14.96], [-6.62, -3.82, 16.62], [-6.62, 3.82, 19.87], [-6.62, -3.82, 21.53], [-6.62, 3.82, 23.19], [-6.61, -3.82, 26.39], [-6.62, 3.81, 28.05], [-6.63, -3.85, 29.71], [-6.62, -1.91, 6.72], [-1.65, 4.78, 8.37], [-6.62, -1.91, 10.02], [-1.66, 4.78, 13.31], [-6.62, -1.91, 14.96], [-1.66, 4.78, 16.62], [-6.62, -1.91, 19.87], [-1.66, 4.78, 21.53], [-6.62, -1.91, 23.19], [-1.65, 4.8, 26.39], [-6.64, -1.91, 28.05], [-1.7, 4.76, 29.75], [-1.65, 6.69, 6.72], [-1.65, -0.96, 8.37], [-1.65, 6.69, 10.02], [-1.66, -0.96, 13.31], [-1.66, 6.69, 14.96], [-1.66, -0.96, 16.62], [-1.66, 6.69, 19.87], [-1.66, -0.96, 21.53], [-1.66, 6.69, 23.19], [-1.65, -0.97, 26.39], [-1.66, 6.69, 28.08], [-1.66, -0.92, 29.75], [-1.12, 3.84, 44.48], [-4.45, 0.97, 43.01], [-3.6, 3.37, 43.0], [-1.94, 1.44, 42.99], [-1.13, 3.84, 41.28], [-3.34, 1.93, 40.83], [-3.89, 4.8, 40.16], [-2.24, 2.89, 38.54], [-1.41, 5.28, 38.54], [-4.72, 2.41, 38.53], [-3.89, 4.81, 36.86], [-1.13, 3.85, 36.31], [-3.34, 1.94, 35.7], [-6.65, -0.94, 34.02], [-0.85, 2.41, 34.09], [-2.5, 4.33, 34.04], [-3.35, 1.94, 32.42], [-5.51, 0.05, 31.9], [-2.78, -0.94, 44.48], [-6.11, -3.81, 43.01], [-5.26, -1.4, 43.0], [-5.25, 5.26, 42.99], [-2.79, -0.94, 41.28], [-5.0, -2.84, 40.83], [-5.55, 0.02, 40.16], [-3.89, -1.89, 38.54], [-3.07, 0.5, 38.54], [-6.37, -2.37, 38.53], [-5.56, 0.03, 36.86], [-2.79, -0.94, 36.31], [-5.0, -2.84, 35.65], [-1.68, 0.01, 34.04], [-4.17, 6.24, 34.03], [-4.17, -0.47, 34.09], [-5.0, -2.85, 32.25], [-0.63, 1.0, 31.9], [-6.09, 2.88, 44.48], [-2.8, 5.74, 43.01], [-1.95, 8.15, 43.0], [-6.91, 0.48, 42.99], [-6.1, 2.89, 41.28], [-1.69, 6.71, 40.83], [-0.58, 0.98, 40.16], [-7.2, 1.93, 38.54], [-6.38, 4.32, 38.54], [-3.06, 7.19, 38.53], [-0.58, 0.97, 36.86], [-6.12, 2.89, 36.31], [-1.69, 6.71, 35.6], [-5.0, 3.86, 34.11], [-5.84, 1.46, 34.04], [-7.47, 3.36, 34.01], [-1.69, 6.7, 32.18], [-3.9, 4.75, 31.91]], "relaxed_positions_A": [[-3.31, -1.91, 6.72], [-4.96, -0.96, 8.37], [-3.31, -1.91, 10.02], [-4.96, -0.96, 13.31], [-3.31, -1.91, 14.96], [-4.96, -0.96, 16.62], [-3.31, -1.91, 19.87], [-4.96, -0.96, 21.53], [-3.31, -1.91, 23.19], [-4.98, -0.97, 26.38], [-3.31, -1.9, 28.04], [-5.0, -0.93, 29.74], [-4.96, 0.96, 6.72], [-6.62, 1.91, 8.37], [-4.96, 0.95, 10.02], [-6.62, 1.91, 13.31], [-4.96, 0.96, 14.96], [-6.62, 1.91, 16.62], [-4.96, 0.96, 19.87], [-6.62, 1.91, 21.53], [-4.96, 0.96, 23.19], [-6.65, 1.92, 26.39], [-5.0, 0.95, 28.01], [-6.6, 1.9, 29.76], [-1.65, 0.96, 6.72], [-3.31, 1.91, 8.37], [-1.65, 0.95, 10.02], [-3.31, 1.91, 13.31], [-1.66, 0.96, 14.96], [-3.31, 1.91, 16.62], [-1.66, 0.96, 19.87], [-3.31, 1.91, 21.53], [-1.66, 0.96, 23.19], [-3.31, 1.91, 26.35], [-1.64, 0.93, 28.01], [-3.31, 1.91, 29.58], [-3.31, 3.82, 6.72], [-4.96, 4.78, 8.37], [-3.31, 3.82, 10.02], [-4.96, 4.78, 13.31], [-3.31, 3.82, 14.96], [-4.96, 4.78, 16.62], [-3.31, 3.82, 19.87], [-4.96, 4.78, 21.53], [-3.31, 3.82, 23.19], [-4.98, 4.79, 26.39], [-3.3, 3.84, 28.0], [-4.92, 4.79, 29.73], [-6.62, 3.82, 6.72], [-6.62, -3.82, 8.37], [-6.62, 3.82, 10.02], [-6.62, -3.82, 13.31], [-6.62, 3.82, 14.96], [-6.62, -3.82, 16.62], [-6.62, 3.82, 19.87], [-6.62, -3.82, 21.53], [-6.62, 3.82, 23.19], [-6.61, -3.82, 26.39], [-6.62, 3.81, 28.05], [-6.64, -3.86, 29.73], [-6.62, -1.91, 6.72], [-1.65, 4.78, 8.37], [-6.62, -1.91, 10.02], [-1.66, 4.78, 13.31], [-6.62, -1.91, 14.96], [-1.66, 4.78, 16.62], [-6.62, -1.91, 19.87], [-1.66, 4.78, 21.53], [-6.62, -1.91, 23.19], [-1.64, 4.8, 26.38], [-6.64, -1.91, 28.05], [-1.68, 4.76, 29.74], [-1.65, 6.69, 6.72], [-1.65, -0.96, 8.37], [-1.65, 6.69, 10.02], [-1.66, -0.96, 13.31], [-1.66, 6.69, 14.96], [-1.66, -0.96, 16.62], [-1.66, 6.69, 19.87], [-1.66, -0.96, 21.53], [-1.66, 6.69, 23.19], [-1.65, -0.98, 26.38], [-1.66, 6.69, 28.08], [-1.67, -0.93, 29.75], [-1.15, 3.85, 44.53], [-4.48, 0.98, 43.05], [-3.63, 3.39, 43.05], [-1.97, 1.45, 43.03], [-1.16, 3.86, 41.33], [-3.37, 1.95, 40.87], [-3.92, 4.82, 40.21], [-2.26, 2.91, 38.58], [-1.44, 5.29, 38.58], [-4.74, 2.43, 38.58], [-3.88, 4.82, 36.93], [-1.15, 3.87, 36.37], [-3.34, 1.93, 35.72], [-6.61, -0.95, 34.18], [-0.85, 2.39, 34.25], [-2.45, 4.34, 33.94], [-3.35, 1.95, 32.42], [-5.51, 0.03, 31.93], [-2.8, -0.92, 44.53], [-6.13, -3.79, 43.05], [-5.28, -1.39, 43.05], [-5.28, 5.28, 43.03], [-2.81, -0.92, 41.33], [-5.02, -2.83, 40.87], [-5.57, 0.04, 40.21], [-3.92, -1.87, 38.58], [-3.09, 0.52, 38.58], [-6.4, -2.35, 38.58], [-5.57, 0.05, 36.92], [-2.81, -0.91, 36.36], [-4.99, -2.84, 35.73], [-1.66, -0.01, 34.07], [-4.15, 6.21, 34.21], [-4.13, -0.48, 34.06], [-5.01, -2.83, 32.35], [-0.61, 1.06, 31.94], [-6.11, 2.9, 44.53], [-2.82, 5.76, 43.05], [-1.97, 8.17, 43.05], [-6.93, 0.5, 43.03], [-6.12, 2.9, 41.33], [-1.71, 6.73, 40.87], [-0.61, 0.99, 40.21], [-7.23, 1.95, 38.58], [-6.4, 4.34, 38.58], [-3.09, 7.21, 38.58], [-0.6, 0.97, 36.92], [-6.13, 2.89, 36.36], [-1.68, 6.72, 35.62], [-4.96, 3.84, 34.23], [-5.84, 1.45, 34.1], [-7.43, 3.39, 34.02], [-1.7, 6.71, 32.18], [-4.0, 4.77, 31.94]], "largest_force_eV_per_A": 0.064}, "run_times": ["structure search with the learned potential PET-MAD and D3 (138 atoms): 196 s on 16 vCPUs (AMD EPYC).", "r²SCAN+rVV10 potentials and edges of a bulk crystal in our DFT code (6 atoms): 5 s on 16 vCPUs (AMD EPYC).", "HSE06 band edges of a bulk crystal in our DFT code (6 atoms): 9 s on 16 vCPUs (AMD EPYC).", "r²SCAN+rVV10 relaxation of a slab in our DFT code, 4 runs (54 to 138 atoms): 350 to 3,874 s each on 16 vCPUs (AMD EPYC, Intel Xeon).", "r²SCAN+rVV10 single point of a slab in our DFT code (138 atoms): 1,428 s on 60 vCPUs (Intel Xeon).", "r²SCAN+rVV10 relaxation of a slab in our DFT code, 4 runs (54 to 138 atoms): 249 to 1,201 s each on 16 vCPUs (Intel Xeon).", "r²SCAN+rVV10 single point of a slab in our DFT code, 4 runs (54 to 138 atoms): 131 to 751 s each on 16 vCPUs (Intel Xeon).", "r²SCAN+rVV10 single point of a slab in our DFT code, 2 runs (54 atoms): 475 to 484 s each on 16 vCPUs (Intel Xeon)."]}